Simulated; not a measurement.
{"reaction": "RuCl3F + HF → RuCl2F2 + HCl", "what": "Protolysis in the gas: the F of HF takes the place of Cl on Ru, and that leaves with its H.", "about": "One reaction of two uncharged molecules in the gas. The first is a precursor for atomic layer or chemical vapour deposition, a fragment of one or the product of its earlier exchanges, and the other a co-reactant, etchant, by-product or radical that it may meet. Such reactions run where doses overlap, and are only analogues of those on a surface. The reaction was listed by rule, so the same pair may react faster in another way, and its molecules may never have been made. Each is taken as a monomer, though some, such as BH3 and many of Al's, dimerise. Formulas show which atoms are joined, and no multiple bonds.", "method": {"program": "PySCF 2.15.1, in Gaussian basis sets with density fitting. Elements beyond Kr have scalar-relativistic core potentials, and lighter ones no relativity.", "search": "The learned potential OrbMol-v2 searched each molecule's shapes, conformers and spins. It sought the path from random guesses with the bonds half made, and by drawing the free molecules together, and followed each saddle down on both sides. Isomers of one complex are taken to interconvert freely.", "structures": "The lowest few forms of each molecule and the lowest path's saddles were relaxed in ωB97X-D3(BJ), in def2-TZVP with def2-SVP on C and H. So were that path's intermediates, and the reactants' complex and the deepest one where the potential binds them by over 34 kJ/mol, in one whole spin. That functional also gave the harmonic vibrations (by finite differences), the dipoles, the Mayer bond orders and the Hirshfeld charges, whose free atoms are spherical, spin-restricted Hartree–Fock ones.", "energies": "Single points on those structures in def2-TZVPD, with no counterpoise correction. ωB97M-V is the main method, and each molecule has the spin that is lowest in it. Open shells are unrestricted, and so is a singlet saddle, pair's complex or molecule with a partly filled d shell, where ωB97X-D3(BJ) finds that lower. Those states were tested for stability only in that functional, from which the others start. The d⁰ molecules of Cr, Ru and Os were tested too, unless a doubt says otherwise, but are taken as open shells only where all four functionals prefer that by 8 kJ/mol or more, since exact exchange favours it. Other singlet molecules are restricted and untested. r²SCAN has no exact exchange, and usually puts barriers too low. Spin–orbit coupling is left out, but for the levels of free O, OH and halogen atoms, which are from separate first-order PBE0 runs in our DFT code.", "CCSD(T)": "On restricted Hartree–Fock orbitals with a frozen core, in def2-TZVPP, plus MP2's change on going to def2-QZVPP. It isn't extrapolated to a complete basis. Transition metals' outer s and p shells, and the d shells of Ga to Br and In to I, are correlated in these valence bases with no counterpoise correction, which overbinds their saddles and complexes (by up to 26 kJ/mol, or 39%, in a few tests in MP2).", "thermal_terms": "Ideal gases at 1 bar, of rigid rotors with unscaled harmonic vibrations, each in one conformer. The entropy of modes under about 100 cm⁻¹ is damped by Grimme's formula. All the methods share these terms.", "rates": "Transition-state theory from the free reactants over each saddle, with Eckart's tunnelling. That is in series with their meeting, as hard spheres 5 Å across, and with the products' parting, by detailed balance with such a meeting (or for a single product, with its falling apart at kT/h). They're forward rates, in the limit of high pressure, with any complex in a steady state. An error of 10 kJ/mol changes one eightfold at 300 °C. The shared entropies' error can be tenfold too, and isn't in the spread."}, "known_errors": ["Against measurements on small molecules, ωB97M-V missed three of our five marks. Its reaction enthalpies are off by 7 kJ/mol on average (8%) in 27 cases with no transition metal, which passed, and by 20 (24%) in 14 with one, which missed. Its 16 rates of abstraction are off threefold on average, which passed. Its 12 other rates are off twentyfold, and their changes between like cases by 106%, which missed. The worst are its only two of transition metals: Ti(NMe2)4 with NH3 is ten million times too slow, for no known reason, and Fe(CO)4 with H2, which changes spin, 20,000 times too fast. Its 20 activation energies are off by 7 kJ/mol (42%), which missed. In that order CCSD(T), which lacks that Ti case, is off by 6%, 16%, elevenfold, eightfold and 21%. Four more cases have no calculated rate. Nearly all the rates are of silanes and germanes, and none is of Mo, W, Ru, Rh or Ir, nor of an exchange between centres, a silylation, an addition to an oxo or a transfer of O.", "In 47 random cases with a rate, most of them small, a separate search from other random starts gave one over ten times higher in 1 (2%), by 300,000 times, and over ten times lower in 2.", "DFT refines only the potential's lowest saddle for a stage, unless that fails. "], "molecules": {"RuCl3F": {"spin": "singlet", "other_spins_over_it_kJ_mol": {"triplet": {"ωB97M-V": 20.1, "PW6B95-D3(BJ)": 15.2, "PBE0-D3(BJ)": 8.1, "r²SCAN-D4": 2.2}, "quintet": {"ωB97M-V": 15.4, "PW6B95-D3(BJ)": 10.2, "PBE0-D3(BJ)": -6.2, "r²SCAN-D4": -27.9}}, "reacting_bonds": ["Ru–Cl 2.17 Å, order 1.12"], "charges_e": ["Ru +0.61"], "dipole_D": 0.13, "symmetry_number": 3}, "HF": {"spin": "singlet", "reacting_bonds": ["H–F 0.93 Å, order 0.97"], "dipole_D": 1.9, "symmetry_number": 1}, "RuCl2F2": {"spin": "quintet", "other_spins_over_it_kJ_mol": {"triplet": {"ωB97M-V": 2.4, "PW6B95-D3(BJ)": 3.8, "PBE0-D3(BJ)": 13.8, "r²SCAN-D4": 31.4}, "singlet": {"ωB97M-V": 2.2, "PW6B95-D3(BJ)": 8.7, "PBE0-D3(BJ)": 26.7, "r²SCAN-D4": 51.4}}, "reacting_bonds": ["Ru–F 1.84 Å, order 0.85"], "charges_e": ["Ru +0.78"], "dipole_D": 0.35, "symmetry_number": 2}, "HCl": {"spin": "singlet", "reacting_bonds": ["H–Cl 1.28 Å, order 0.99"], "dipole_D": 1.26, "symmetry_number": 1}}, "reaction_enthalpy_at_298_K_kJ_mol": {"ωB97M-V": 50.2, "PW6B95-D3(BJ)": 52.8, "PBE0-D3(BJ)": 37.9, "r²SCAN-D4": 6.1, "CCSD(T)": 41.9, "range": "46.7 kJ/mol, 124% of their mean size", "signs": "agree"}, "of_which_zero_point_kJ_mol": -4.0, "reaction_entropy_at_298_K_J_mol_K": 13.5, "ωB97M-V_reaction_free_energy_at_1_bar_kJ_mol": {"100 °C": 44.9, "200 °C": 43.2, "300 °C": 41.5, "400 °C": 39.7}, "paths": [{"whole_spin": "singlet", "tries": 192, "path": "The lowest found. A lower one may exist.", "stages": [{"saddle_between": "the reactants' complex and the products' complex, by descents in DFT", "imaginary_mode_cm-1": "710i", "enthalpy_over_the_free_reactants_at_298_K_kJ_mol": {"ωB97M-V": 52.5, "PW6B95-D3(BJ)": 51.5, "PBE0-D3(BJ)": 40.6, "r²SCAN-D4": 22.6, "range": "29.9 kJ/mol, 72% of their mean size", "signs": "agree"}, "of_which_zero_point_kJ_mol": -3.2, "entropy_at_298_K_J_mol_K": -141.4, "parting": ["Ru–Cl 2.46 Å, order 0.58", "H–F 1.25 Å, order 0.33"], "forming": ["Ru–F 2.00 Å, order 0.50", "H–Cl 1.48 Å, order 0.58"], "charge_on_the_first_reactants_atoms_e": 0.07, "spin_on_them": 0.02, "structure_Å": "Ru 0.00 0.00 0.00; Cl -1.04 1.15 1.54; Cl 0.55 -1.19 -2.08; Cl 1.43 1.57 -0.44; F 0.99 -1.07 1.07; F -1.32 0.47 -1.43; H -0.62 -0.28 -2.13"}]}, {"whole_spin": "quintet", "tries": 240, "path": "The lowest found. A lower one may exist.", "stages": [{"saddle_between": "the reactants' complex and the products' complex, by descents in DFT", "imaginary_mode_cm-1": "698i", "enthalpy_over_the_free_reactants_at_298_K_kJ_mol": {"ωB97M-V": 33.1, "PW6B95-D3(BJ)": 34.7, "PBE0-D3(BJ)": 12.6, "r²SCAN-D4": -25.4, "CCSD(T)": 25.0, "range": "60.1 kJ/mol, 230% of their mean size", "signs": "differ"}, "of_which_zero_point_kJ_mol": -3.9, "entropy_at_298_K_J_mol_K": -131.7, "parting": ["Ru–Cl 2.55 Å, order 0.60", "H–F 1.24 Å, order 0.34"], "forming": ["Ru–F 2.01 Å, order 0.49", "H–Cl 1.49 Å, order 0.57"], "charge_on_the_first_reactants_atoms_e": 0.07, "spin_on_them": 3.94, "structure_Å": "Ru 0.00 0.00 0.00; Cl -0.24 2.53 0.19; Cl -0.59 -0.87 1.95; Cl 1.19 -0.41 -1.82; F -1.58 -0.39 -0.80; F 1.61 0.83 0.86; H 1.01 1.90 0.71"}]}], "rates": {"whole_spin": "quintet", "°C": [100, 200, 300, 400], "log10_rate_constant_cm3_per_molecule_and_s": {"ωB97M-V": [-17.9, -16.8, -16.0, -15.4], "PW6B95-D3(BJ)": [-18.2, -17.0, -16.1, -15.6], "PBE0-D3(BJ)": [-15.1, -14.5, -14.1, -13.8], "r²SCAN-D4": [-10.0, -10.4, -10.7, -10.9], "CCSD(T)": [-16.8, -15.9, -15.3, -14.8], "range": [8.2, 6.6, 5.4, 4.7]}, "ωB97M-V_log10_chance_per_collision": [-8.6, -7.5, -6.8, -6.3], "ωB97M-V_limited_at_300_°C_by": "a saddle", "ωB97M-V_tunnelling_factor_at_the_highest_saddle": [1.0, 1.0, 1.0, 1.0]}, "doubts": ["Some of these results are doubtful; see the notes after them."], "notes_on_the_results": {"doubts": ["RuCl3F is lower as a quintet in PBE0-D3(BJ) (6 kJ/mol) and r²SCAN-D4 (28 kJ/mol), but every method's values are for the singlet.", "The singlet saddle mixes spins (⟨S²⟩ is 0.96 in ωB97M-V, for 0), so one determinant describes it poorly, and nothing was projected out.", "The rate is the quintet path's, which the reactants in their lowest spins can reach only by a change of spin. That crossing wasn't calculated, and can make it far slower.", "The singlet path, which the reactants enter with no crossing, gives a log10 rate constant of -18.1 at 300 °C in ωB97M-V, which is what would remain if they never crossed on the way in."]}, "run_times": ["search over shapes, conformers and spins, with the learned potential OrbMol-v2, 4 runs (2 to 5 atoms): 10 to 33 s each on 4 vCPUs (AMD EPYC).", "ωB97X-D3(BJ) relaxations and vibrations, and single points in four functionals, in PySCF, 2 runs (5 atoms): 4,327 to 5,592 s each on 16 vCPUs (AMD EPYC, Intel Xeon).", "ωB97X-D3(BJ) relaxations and vibrations, and single points in four functionals, in PySCF, 2 runs (2 atoms): 8 to 10 s each on 4 vCPUs (AMD EPYC).", "search for a reaction's path, with the learned potential OrbMol-v2, 4 runs (7 atoms): 80 to 289 s each on 16 vCPUs (AMD EPYC, Intel Xeon).", "ωB97X-D3(BJ) saddle search and vibrations, and single points in four functionals, in PySCF, 2 runs (7 atoms): 1,975 to 4,093 s each on 8 vCPUs (AMD EPYC).", "CCSD(T) in a triple-zeta basis, and MP2 in that and a quadruple-zeta one, in PySCF, 2 runs (5 to 7 atoms): 1,345 to 5,438 s each on 16 vCPUs (Intel Xeon).", "CCSD(T) in a triple-zeta basis, and MP2 in that and a quadruple-zeta one, in PySCF (5 atoms): 495 s on 8 vCPUs (Intel Xeon).", "CCSD(T) in a triple-zeta basis, and MP2 in that and a quadruple-zeta one, in PySCF, 2 runs (2 atoms): 4 s each on 4 vCPUs (AMD EPYC)."]}